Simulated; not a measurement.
{"series": "Pairs of N on a site of O with a defect on a site of Ga in crystalline InGaZnO4 with Ga and Zn ordered, at the charge +2", "what_changes": "the partner", "about": "These values are gathered from the members' own records, and the series may have further members that aren't given here. A pair of members is compared in the methods that have both. The methods disagree on it if two put it in opposite orders, each by more than any stated margin, and it's otherwise too close to tell if one is within that margin. Signs are counted likewise. A percentage is null where the mean size is within the margin. Agreement between methods doesn't show that they're right.", "quantities": [{"quantity": "the relaxation volume with the Fermi level tied to the conduction band's edge, in Å³", "methods_and_checks": ["Plane-wave PAW DFT, from supercells' stresses, with each method on its own lattice. Against measurements, and as a share of their mean size, HSE06 missed the volumes of 12 dopants in Si, Ge, GaAs and diamond by 20% on average, the pressure shifts of 16 levels in Si, Ge, GaAs and InP by 19%, and the traceless dipoles of 6 defects in Si and diamond by 26%, with every clear sign right. Most of those levels' shifts are largely the band's own. No other host was checked, and so no oxide or nitride."], "members": [{"member": "Al on a site of Ga", "HSE06": 17.9, "DD-r²SCAN": 16.9, "r²SCAN": 16.0}, {"member": "Si on a site of Ga", "HSE06": 12.7, "DD-r²SCAN": 12.0, "r²SCAN": 11.5}], "agreement": {"margin": 0.7, "all methods": {"on_each_member's_sign": {"agree": 2, "disagree": 0}, "on_each_pair's_order": {"agree": 1, "disagree": 0}}, "DD-r²SCAN against HSE06": {"on_each_member's_sign": {"agree": 2, "disagree": 0}, "on_each_pair's_order": {"agree": 1, "disagree": 0}, "mean_difference": -0.85, "mean_absolute_difference_as_percent_of_the_mean_size": 5.6, "mean_absolute_difference_in_changes_between_members_as_percent_of_their_mean_size": 5.8}, "r²SCAN against HSE06": {"on_each_member's_sign": {"agree": 2, "disagree": 0}, "on_each_pair's_order": {"agree": 1, "disagree": 0}, "mean_difference": -1.55, "mean_absolute_difference_as_percent_of_the_mean_size": 10.1, "mean_absolute_difference_in_changes_between_members_as_percent_of_their_mean_size": 13.5}}}]}